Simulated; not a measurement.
{"formula": "RuSb2O6", "space_group": "P4_2/mnm", "property": "a calculation that gave no result", "of": {"calculation": "magnetocrystalline anisotropy", "settings": {"functional": "r2SCAN", "self-consistent": false}}, "method": {"name": "magnetocrystalline anisotropy, for the crystal as relaxed in r²SCAN", "program": "dft"}, "notes": ["The remaining notes are on the crystal's structure and ground state.", "Without a U, r²SCAN can turn an insulating oxide or halide with moments into a metal.", "r²SCAN can give a metal moments that are too large, or that the real one lacks, and can choose the wrong order."], "caution": "The crystal's structure or ground state is in some doubt; see the notes after the results.", "structure": {"cell": {"a": 4.7, "c": 9.493}, "sites": [["Ru", "2a", 0, 0, 0], ["Sb", "4e", 0, 0, 0.3335], ["O", "4f", 0.3099, 0.3099, 0], ["O", "8j", 0.3045, 0.3045, 0.3291]], "relaxed_in": "r²SCAN", "starting_structure": "a guess, made by putting other elements into another crystal's structure, and relaxing or resizing it with learned potentials"}, "ground_state": {"method": "r²SCAN", "program": "dft", "energy_above_hull_meV_per_atom": 92, "magnetic_order": "ferromagnetic", "kind_of_order_is_decided_in_this_method": false}, "notes_on_the_results": {"notes": ["The anisotropy is not settled, since the spins' response to spin–orbit coupling could not be solved.", "The remaining notes are on the crystal's structure and ground state.", "The magnetic order is undecided, since a rougher run with opposed spins, which are slight within the atomic spheres, ended near or below parallel spins and wasn't followed up."]}, "run_times": {"this_calculation": ["r²SCAN single point with force-theorem magnetic anisotropy, stopped by an error (18 atoms, 216 k-points, spin-polarised): 38 s on 16 vCPUs (AMD EPYC)."]}}